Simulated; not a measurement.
{"title": "A molecule breaks one of a surface atom's bonds (the etchant: Cl₂; the proton's relay: none; the surface: Ge(111), with one Cl on each top Ge atom; the site: 1; the bond: to *Ge (a back bond); the atom's end groups: Cl₃; the atom's bonds to the solid: 1; the earlier steps: 2 × Cl₂)", "sort": "a molecule breaks one of a surface atom's bonds", "series": [{"series": "A molecule breaks one of a surface atom's bonds (the proton's relay: none; the surface: Ge(111), with one Cl on each top Ge atom; the site: 1; the bond: to *Ge (a back bond); the atom's end groups: Cl₃; the atom's bonds to the solid: 1; the earlier steps: 2 × Cl₂)", "what_changes": "the etchant", "here": "Cl₂"}, {"series": "A molecule breaks one of a surface atom's bonds (the etchant: Cl₂; the proton's relay: none; the atom's end groups: Cl₃; the atom's bonds to the solid: 1; the earlier steps: 2 × Cl₂; the kind of bond: one to the solid)", "what_changes": "the surface and its site", "here": "Ge(111), with one Cl on each top Ge atom; site 1; (*Ge)GeCl₃; bond to *Ge (a back bond)"}, {"series": "A molecule breaks one of a surface atom's bonds (the etchant: Cl₂; the proton's relay: none; the surface: Ge(111), with one Cl on each top Ge atom; the site: 1; the atom's end groups at first: Cl; the kind of bond: one to the solid; the earlier steps' gas: Cl₂)", "what_changes": "the number of earlier steps on that atom", "here": "2, (*Ge)GeCl₃, bond to *Ge (a back bond)"}, {"series": "A molecule breaks one of a surface atom's bonds (the etchant: X₂; the proton's relay: none; the surface: Ge(111), with one X on each top Ge atom; the site: 1; the bond: to *Ge (a back bond); the atom's end groups: X₃; the atom's bonds to the solid: 1; the earlier steps: 2 × X₂)", "what_changes": "the halogen X", "here": "Cl"}], "method": "The structures were to be converged with r²SCAN+rVV10 on a slab, in the DFT code, after any search for them with a learned potential.", "no_result": "The step wasn't searched, since the product of the earlier step (*Ge)₃GeCl + Cl₂(g) → (*Ge)₂GeCl₂ + *GeCl rearranged as it relaxed. ", "run_times": ["search for the lowest product with the learned potential PET-MAD and D3(BJ), 2 runs (74 atoms): 230 to 250 s each on 16 vCPUs (AMD EPYC).", "r²SCAN+rVV10 relaxation, with the learned potential PET-MAD choosing the steps, 3 runs (72 to 74 atoms): 84 to 90 s each on 16 vCPUs (AMD EPYC, Intel Xeon).", "r²SCAN+rVV10 single point, with a search for lower electronic states, 3 runs (72 to 74 atoms): 91 to 204 s each on 16 vCPUs (AMD EPYC, Intel Xeon).", "r²SCAN+rVV10 relaxation of a molecule in the DFT code, with the learned potential PET-MAD choosing the steps (2 atoms): 10 s on 8 vCPUs (AMD EPYC).", "r²SCAN+rVV10 single point of a molecule in the DFT code, with a search for lower electronic states (2 atoms): 13 s on 8 vCPUs (AMD EPYC)."]}